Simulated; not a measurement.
{"property": "binding of a point defect to a dislocation", "host": "Nb", "host_structure": "bcc", "dislocation": "1/2⟨111⟩ 71° mixed dislocation", "burgers_vector": "1/2⟨111⟩, 2.83 Å long", "line": "⟨111⟩", "glide_plane": "{110}", "defect": "Y in place of Nb", "series": ["Substitutes for Nb, and its vacancy, at the 1/2⟨111⟩ 71° mixed dislocation in Nb, by defect", "Y in place of Nb at the dislocations of Nb, by dislocation", "Substitutional Y at the 1/2⟨111⟩ 71° mixed dislocation in bcc elements, by host"], "definition": "The defect's energy in the perfect crystal less that at its best place found at the core, each over the same cell without it, so that a positive value means attraction. The defect is defined by the atoms added and removed, and may take any shape.", "cell": "A periodic cell of 414 atoms, 8.5 Å long along the line, has two straight dislocations of opposite sign. Each lies 19 Å from the nearest other, and the cell was strained to cancel its mean normal stresses across the line, which leaves shear stresses of up to 0.2 GPa. One dislocation takes the defect.", "method": "Plane-wave PAW DFT in our DFT code, at 0 K, with no vibrations or spin–orbit coupling. Every run has a cutoff of 330 eV (the middle of its fade, and below the program's default for many elements) and Gaussian smearing of 0.25 eV. PBEsol relaxed the structures, at its own lattice. The values in r²SCAN and RPBE are single points on those, scaled to each one's own volume. Each supercell's energy follows our DFT code's search for lower electronic states, magnetic ones included. The reference is a perfect supercell of 216 atoms with the same length along the line. Forces are under 0.02 eV/Å, with the atoms over 11 Å across the line from the defect held, on a 1×1×2 k-mesh that is shifted by a quarter step. Half-shifted meshes of 2×2×7 and 3×3×7 in the two cells, run from the same moments with no new search, change PBEsol's binding by -0.01 eV, which is added to each method's value. They also decide between places within 0.08 eV.", "search": "At the core the learned potential PET-MAD made 32 relaxations, from unlike sites and from random leaps. DFT relaxed 4 structures: the lowest of those and some sites picked for their strain or bonding. The perfect crystal was searched likewise, with 1 in DFT.", "known_errors": "This kind of calculation narrowly missed its check against measurements. r²SCAN gave 9 of 13 bindings within a factor of 1.5 (median error 18%), while H in Al, N in Fe, O in Ta and Ag in Al were 36 to 70% too weak. Differences between like cases had 13 of 16 signs right, but a median error of 53%, where 50% was allowed. That covers only the hosts Al, Fe, Ni, Cu, Ag, Ta and W. In a test with embedded-atom potentials, this cell bound a vacancy 14% more strongly in W and 15% more strongly in Fe than a cell over twice as wide. In 5 DFT repeats, a line at least half as long again changed the binding by 0.015 eV (3%) on average. In 11 random cases, a search twice as wide and from another seed changed none by over 0.03 eV (3%). On nine bindings in Al, Cu, Mo and W, eight of them in smaller cells, r²SCAN in VASP differed by 0.012 eV (2%) on average, and by at most 0.035 eV (9%). On 27 in Al, Nb and Ta it differed by 0.029 eV (4%) on average, and most for Fe, whose moments differed too: by 0.12 eV (14%) in Ta, and by 0.23 eV in Nb, where our DFT code found no binding. In 58 tests of r²SCAN, PBEsol and RPBE on small cells, these settings gave forces within 0.5% of those at 600 eV with the default cores.", "binding_energy_eV": {"PBEsol": 0.98, "r²SCAN": 1.01, "RPBE": 0.98}, "agreement": "All find attraction. They span 0.03 eV, or 3% of their mean size.", "by_place": {"about": "PBEsol's binding at each unlike place that it relaxed, on the relaxations' mesh, plus the finer meshes' change of the best place's binding. So the other rows can be 0.1 eV off.", "columns": ["x from the core's middle (Å)", "y", "the clean site's volume (% over the crystal's)", "nearest atoms", "binding (eV)"], "rows": [[1.4, 1.8, 10.0, "14 Nb at 2.93–3.57 Å", 0.98], [-4.1, 1.9, 3.4, "12 Nb at 2.87–3.42 Å", 0.55], [14.1, 0.1, -0.1, "14 Nb at 2.93–3.33 Å", 0.0, "between the dislocations"], [1.1, -0.4, -4.1, "10 Nb at 2.66–3.21 Å", -0.12]]}, "structures_in_PBEsol": {"about": "Of the main states. Atoms are given in Å from the guest, with z along the line, and at the core y normal to {110}. The crystal's nearest neighbours are 2.83 Å apart. A Löwdin charge depends on its basis, and suits only a comparison of the two places.", "clean_core": {"atoms_unlike_the_crystal's_by_common_neighbour_analysis_in_2.83_ang_of_line": {"other": 4}}, "at_the_core": {"ang_from_the_core's_middle": 2.3, "side": "away from the extra half-plane (stretched)", "clean_site's_Voronoi_volume_percent_over_the_crystal's": 10.0, "nearest_atoms": "14 Nb at 2.93–3.57 Å", "ang_off_its_site": 0.16, "host_atoms_that_moved_over_0.3_bonds": 0, "Lowdin_charge_e": -0.15, "moment_added_to_the_cell_muB": 0.0, "atoms": ["Y 0.00 0.00 0.00", "Nb -1.47 2.39 0.83", "Nb -0.11 -2.63 1.35", "Nb 0.04 0.03 -2.98", "Nb 0.12 -0.01 2.99", "Nb 1.50 2.42 -0.98", "Nb -0.10 -2.61 -1.53", "Nb 2.31 -2.27 -0.67", "Nb 3.12 0.25 1.05", "Nb -3.10 0.11 -1.23", "Nb 1.45 2.35 1.90", "Nb -1.41 2.31 -2.05", "Nb -3.06 0.10 1.63", "Nb -2.50 -2.43 0.40", "Nb 3.08 0.24 -1.79", "Nb 2.27 -2.22 2.16", "Nb -2.48 -2.39 -2.42"]}, "in_the_perfect_crystal": {"nearest_atoms": "14 Nb at 2.94–3.31 Å", "ang_off_its_site": 0.0, "host_atoms_that_moved_over_0.3_bonds": 0, "Lowdin_charge_e": -0.27, "moment_added_to_the_cell_muB": 0.0, "atoms": ["Y 0.00 0.00 0.00", "Nb 0.00 0.00 -2.94", "Nb 0.00 0.00 2.94", "Nb 1.40 -2.42 -0.98", "Nb -2.79 0.00 -0.98", "Nb 2.79 0.00 0.98", "Nb -1.40 2.42 0.98", "Nb -1.40 -2.42 0.98", "Nb 1.40 2.42 -0.98", "Nb 2.70 0.00 -1.90", "Nb -2.70 0.00 1.90", "Nb -1.35 -2.34 -1.90", "Nb 1.35 -2.34 1.91", "Nb -1.35 2.35 -1.90", "Nb 1.35 2.34 1.91"]}}, "run_times": ["PBEsol relaxation of the host alone in the dipole's cell, with a search for lower electronic states, in our DFT code (414 atoms): 89 s on one H100.", "a search of a defect's sites and shapes, with the learned potential PET-MAD, 2 runs (216 to 414 atoms): 93 to 162 s each on 16 vCPUs (AMD EPYC, AMD EPYC 9755).", "PBEsol relaxation of the defect in the dipole's cell, with a search for lower electronic states, in our DFT code, 4 runs (414 atoms): 94 to 103 s each on one H100.", "PBEsol single point of the host alone in the dipole's cell, on a finer mesh, in our DFT code (414 atoms): 35 s on one H100.", "PBEsol single point of the defect in the dipole's cell, on a finer mesh, in our DFT code (414 atoms): 33 s on one H100.", "r²SCAN single point of the defect in the dipole's cell, with a search for lower electronic states, in our DFT code (414 atoms): 160 s on one H100.", "r²SCAN single point of the host alone in the dipole's cell, with a search for lower electronic states, in our DFT code (414 atoms): 125 s on one H100.", "RPBE single point of the defect in the dipole's cell, with a search for lower electronic states, in our DFT code (414 atoms): 86 s on one H100.", "RPBE single point of the host alone in the dipole's cell, with a search for lower electronic states, in our DFT code (414 atoms): 71 s on one H100.", "PBEsol relaxation of the host alone in the perfect supercell, with a search for lower electronic states, in our DFT code (216 atoms): 707 s on 16 vCPUs (AMD EPYC).", "PBEsol relaxation of the defect in the perfect supercell, with a search for lower electronic states, in our DFT code (216 atoms): 28 s on one H100.", "PBEsol single point of the host alone in the perfect supercell, on a finer mesh, in our DFT code (216 atoms): 22 s on one H200.", "PBEsol single point of the defect in the perfect supercell, on a finer mesh, in our DFT code (216 atoms): 20 s on one H100.", "r²SCAN single point of the defect in the perfect supercell, with a search for lower electronic states, in our DFT code (216 atoms): 43 s on one H100.", "r²SCAN single point of the host alone in the perfect supercell, with a search for lower electronic states, in our DFT code (216 atoms): 1,597 s on 16 vCPUs (AMD EPYC).", "RPBE single point of the defect in the perfect supercell, with a search for lower electronic states, in our DFT code (216 atoms): 26 s on one H100.", "RPBE single point of the host alone in the perfect supercell, with a search for lower electronic states, in our DFT code (216 atoms): 891 s on 16 vCPUs (AMD EPYC)."]}